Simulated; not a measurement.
{"material": "Pm-3m YZn(100) on Cmcm Sr₃Sn₂O₇(100)", "family": "metals on semiconductors and insulators", "design": {"substrate": "Sr3Sn2O7", "film": "YZn", "fit": 1}, "method": "One abrupt interface between two stoichiometric slabs in vacuum, at 0 K, with the film strained to the substrate. Indices are on the axes of each space group's standard setting. Each crystal was relaxed beforehand in r²SCAN+rVV10 in VASP. The learned potential PET-MAD ranked its faces and endings, and with D3 chose the arrangement, and but for magnetic metals and some other magnets set the film's thinning and inner displacements and each slab's far face, which DFT holds as they are. r²SCAN+rVV10 in our DFT code (PAW, 480 eV, dipole correction) relaxed up to 6 Å on each side of the interface, and the same atoms of each slab alone, for up to three pairs of endings. The values are those of the pair with the highest work of separation less the cost of its two cuts, which is the potential's less what the bare slabs gain in DFT. Band edges are those of the unstrained bulk crystals in HSE06, plus any spin–orbit shift from r²SCAN in VASP, lined up by the atoms' potentials in each slab's middle, and followed to the interface along any field there.", "check_against_measurements": {"summary": "The barriers were compared with published measurements on 249 pairs, whatever face was measured and with a pair's two barriers related by its measured gap, and were 0.45 eV off for electrons and 0.53 for holes (root mean square), with the largest misses on wide gaps. Their differences between two substrates under one metal beat predicting none, though for electrons only narrowly without the gaps of over 5 eV, but those between two metals on one substrate didn't: they were 0.44 eV off against 0.38, though 70% of those measured at 0.2 eV or more had the right sign. The works were compared with those of 62 pairs, mostly from liquid drops on ceramics or glass and then raised by 28% (the median by which the solid metals' calculated surface energies exceed their liquids' measured surface tensions), and were 0.76 J/m² too high on average, most of all on nitrides, SiC and diamond, and their differences were worse than predicting none (1.04 against 0.54 J/m²). The dipole is unchecked. Where two metals' barriers were calculated to differ by 0.65 eV or more, the measured difference was typically a third of that, so a ranking of metals is the calculation's, and may not hold in real contacts. The 25 electron barriers that were calculated at 0.6 eV or less, with 1.5 eV or more for holes, were 0.5 eV too low on average. About a fifth of the library was added after this comparison: most of its magnets, ordered alloys and semimetals, every crystal of over 24 atoms, and those with Pr, Nd or a noble gas. Eleven electron barriers with those metals, seven of them Cr's, were then 0.77 eV off, or 0.43 without Cr on BN, which was 2.2 eV too low. Three more were stopped unfinished.", "properties": {"electron barrier": {"bar": "missed, with an error in a change of substrate of 0.63 eV, against a bar of 0.40 and 1.31 for predicting no change", "least_change_taken_as_resolved": "0.65 eV"}, "hole barrier": {"bar": "missed, with an error in a change of substrate of 0.80 eV, against a bar of 0.40 and 1.71 for predicting no change", "least_change_taken_as_resolved": "0.8 eV"}}, "failed": {"a barrier's change between two metals on one substrate": "an error of 0.44 eV, against a bar of 0.40 and 0.38 for predicting no change", "work of separation": "an error in a change of 1.04 J/m², against a bar of 0.45 and 0.54 for predicting no change"}}, "known_limit": "Against measurements of liquid metals on crystals with a gap, this method's works of separation did worse than predicting no change. They are those of ideal, clean faces, and can be many times the measured ones, above all on diamond, SiC and nitrides. Our DFT code often warns that a k-mesh, which is shifted off Γ, lacks the crystal's symmetry. For 107 bulk crystals with that warning, the HSE06 gaps were within 0.1 eV of VASP's. Its effect on the slabs is untested.", "warnings": ["Nothing tests how far the two crystals would react in time, or whether this interface could be grown. Other faces, endings or oxygen contents can give very different values."], "caution": "Some of these results are doubtful; see the notes after them.", "substrate": {"formula": "Sr3Sn2O7", "space_group": "Cmcm", "lattice_lengths_A": [20.533, 5.791, 5.709], "face": "(100)", "cells_in_the_ending": 1, "outer_planes_before_relaxing": "Sr₂O₂, Sn₂O₂ at 1.9 Å, O₂ at 2.3 Å", "on_the_relaxed_bare_face": "each element's outermost atom lies at a depth of 0.0 Å for O, 0.2 Å for Sr and 2.0 Å for Sn", "hse06_gap_eV": 4.13, "r2scan_rvv10_gap_without_spin_orbit_coupling_eV": 3.16, "spin_orbit_coupling_included": true, "bare_ionisation_energy_eV": 5.35, "bare_electron_affinity_eV": 1.22}, "film": {"formula": "YZn", "space_group": "Pm-3m", "lattice_lengths_A": [3.553, 3.553, 3.553], "face": "(100)", "cells_in_the_ending": 1, "outer_planes_before_relaxing": "Y, Zn at 1.8 Å", "on_the_relaxed_bare_face": "each element's outermost atom lies at a depth of 0.0 Å for Y and 1.5 Å for Zn", "note": "The lattice lengths are the unstrained crystal's, and the bare levels the strained film's.", "bare_work_function_eV": 3.11}, "fit": "5 cells of YZn(100) on 2 of Sr₃Sn₂O₇(100), with [02-1] along [01-1], in 66.1 Å² and 136 atoms; the film is strained by +3.1% and +1.6% in the plane and −2.1% along its normal", "values": {"electron_barrier_eV": -0.32, "hole_barrier_eV": 4.45, "work_of_separation_J_per_m2": 1.42, "shortest_distance_across_A": 2.16, "interface_dipole_eV": 2.21}, "standard_errors": {"electron_barrier_eV": 0.32, "hole_barrier_eV": 0.32, "interface_dipole_eV": 0.32}, "definitions": {"electron_barrier_eV": "The substrate's conduction edge less the Fermi level.", "hole_barrier_eV": "The Fermi level less the substrate's valence edge.", "work_of_separation_J_per_m2": "The energy to part the interface into two relaxed slabs, with the film still strained.", "shortest_distance_across_A": "The shortest distance between an atom of the substrate and one of the film.", "interface_dipole_eV": "How far joining raises the film's levels against the substrate's, from where a common vacuum level puts them.", "standard_errors": "Rough allowances for tied endings, a field in a slab, charge in r²SCAN's bands or a semimetal's gap on the k-mesh. They aren't statistical, and leave out the method's own error."}, "search": ["the learned potential PET-MAD, with D3's dispersion, relaxed 32 placings of 2 pairs of endings, and has a work of separation of 1.76 J/m² for this one", "Sr₃Sn₂O₇ ends, before relaxing and in one cell of its face, in Sr₂O₂, Sn₂O₂ at 1.9 Å, O₂ at 2.3 Å", "YZn ends, before relaxing and in one cell of its face, in Y, Zn at 1.8 Å"], "other_endings": ["in the same DFT with YZn ending in Zn, Y at 1.8 Å, which ranks 0.14 J/m² behind: electron barrier 0.08 eV, hole barrier 4.05 eV, dipole +3.09 eV and work of separation 1.27 J/m², with a bare work function of 4.38 eV for YZn and Zn–O nearest across (its joined cell's furthest atom, of Y, moved 1.73 Å; less sure, for charge in r²SCAN's own bands and a rearranged joined cell)"], "bonding": "shortest distance across 2.16 Å (Y–O, the film's atom first); contacts within 1.17 times their covalent radii and 0.7 Å of both atoms' shortest: Y–O 6.0 per nm² at 2.16–2.20 Å, Zn–Sr 3.0 per nm² at 3.41–3.47 Å, Y–Sr 1.5 per nm² at 4.00 Å", "structure": {"cell_A": [[5.709, 5.791, 0.0], [-5.709, 5.791, 0.0], [0.0, 0.0, 46.08]], "symbols": "O O Sr Sr O O Sn Sn O O Sr Sr O O O O Sn Sn O O Sr Sr O O O O Sr Sr O O Sn Sn O O Sr Sr O O O O Sn Sn O O Sr Sr O O O O Sr Sr O O Sn Sn O O Sr Sr O O O O Sn Sn O O Sr Sr O O O O Sr Sr O O Sn Sn O O Sr Sr O O O O Sn Sn O O Sr Sr O O Zn Y Zn Y Zn Y Zn Y Zn Y Zn Y Zn Y Zn Y Zn Y Zn Y Zn Y Zn Y Zn Y Zn Y Zn Y Zn Y Zn Y Zn Y Zn Y Zn Y", "substrate_atoms": 96, "positions_from_the_learned_potential_A": [[1.44, 1.78, 6.67], [-1.44, 9.8, 6.67], [1.43, 4.23, 6.89], [-1.44, 7.35, 6.89], [-2.86, 5.78, 8.43], [5.7, 5.8, 8.41], [-4.28, 7.23, 8.67], [4.28, 4.35, 8.67], [-2.85, 8.68, 8.98], [0.01, 2.9, 8.98], [-1.43, 7.26, 10.7], [1.43, 4.32, 10.7], [4.28, 4.74, 10.69], [-4.29, 6.84, 10.69], [2.85, 2.9, 12.41], [0.0, 2.9, 12.41], [4.28, 4.35, 12.7], [-4.28, 7.23, 12.7], [-2.85, 5.79, 12.94], [-0.0, 0.0, 12.94], [-1.43, 7.3, 14.52], [1.43, 4.28, 14.52], [-1.43, 9.82, 14.73], [1.43, 1.76, 14.73], [1.43, 4.65, 16.9], [-1.43, 6.93, 16.9], [-4.28, 7.18, 17.11], [4.28, 4.41, 17.11], [2.85, 2.9, 18.68], [0.0, 2.9, 18.68], [1.43, 4.34, 18.93], [-1.43, 7.24, 18.93], [-2.85, 5.79, 19.22], [-0.0, 0.0, 19.22], [4.29, 4.37, 20.87], [-4.27, 7.23, 20.86], [-1.41, 7.63, 20.97], [1.43, 3.98, 20.98], [2.89, 5.76, 22.85], [0.04, 5.83, 22.81], [-1.43, 7.26, 22.96], [1.42, 4.33, 22.98], [2.83, 2.88, 23.25], [-0.04, 2.93, 23.23], [4.27, 4.4, 24.74], [1.4, 1.43, 24.69], [-1.48, 6.94, 25.05], [1.41, 4.55, 25.09], [1.44, 7.57, 6.67], [-1.44, 4.01, 6.67], [1.43, 10.02, 6.89], [-1.44, 1.55, 6.89], [2.85, 5.78, 8.43], [-0.01, 5.8, 8.41], [1.43, 7.23, 8.67], [-1.43, 4.35, 8.67], [2.86, 8.68, 8.98], [0.01, 8.69, 8.98], [-1.43, 1.47, 10.7], [1.43, 10.12, 10.7], [-1.43, 4.74, 10.69], [1.42, 6.84, 10.69], [-2.85, 2.9, 12.41], [-0.0, 8.69, 12.41], [-1.43, 4.35, 12.7], [1.43, 7.23, 12.7], [2.85, 5.79, 12.94], [0.0, 5.79, 12.94], [-1.43, 1.51, 14.52], [1.43, 10.07, 14.52], [-1.43, 4.03, 14.73], [1.43, 7.55, 14.73], [-4.28, 4.65, 16.9], [4.28, 6.93, 16.9], [1.43, 7.18, 17.11], [-1.43, 4.41, 17.11], [-2.85, 2.9, 18.68], [0.0, 8.69, 18.68], [1.43, 10.13, 18.93], [-1.43, 1.45, 18.93], [2.85, 5.79, 19.22], [-0.0, 5.79, 19.22], [-1.42, 4.36, 20.87], [1.43, 7.21, 20.87], [-1.47, 1.82, 20.98], [1.41, 9.73, 20.97], [-2.81, 5.76, 22.71], [0.03, 0.04, 22.75], [-1.43, 1.46, 22.98], [1.43, 10.12, 22.95], [2.82, 8.65, 23.31], [-0.02, 8.72, 23.31], [-1.45, 4.38, 24.73], [1.4, 7.18, 24.77], [4.38, 6.96, 25.11], [-4.24, 4.71, 25.01], [-1.7, 2.17, 39.41], [-2.85, 4.49, 37.89], [-1.7, 2.18, 36.12], [-2.84, 4.5, 34.4], [-1.7, 2.18, 32.66], [-2.84, 4.56, 30.85], [-1.59, 4.03, 28.18], [-4.26, 4.67, 27.14], [-3.99, 6.81, 39.41], [0.58, 3.33, 37.89], [-3.98, 6.81, 36.12], [0.58, 3.34, 34.4], [-3.99, 6.81, 32.66], [0.46, 3.19, 30.86], [1.44, 1.5, 28.54], [1.35, 4.32, 27.26], [2.86, 4.49, 39.41], [1.72, 6.81, 37.89], [2.87, 4.5, 36.12], [1.72, 6.81, 34.4], [2.86, 4.5, 32.66], [1.75, 6.79, 31.36], [2.69, 4.81, 29.68], [1.36, 7.89, 28.7], [0.58, 9.12, 39.41], [5.15, 5.65, 37.89], [0.58, 9.13, 36.12], [5.15, 5.65, 34.4], [0.58, 9.13, 32.66], [5.27, 5.63, 30.74], [-1.19, 9.83, 28.14], [4.37, 7.07, 27.3], [-0.56, 5.65, 39.41], [-1.71, 7.97, 37.89], [-0.56, 5.66, 36.12], [-1.7, 7.97, 34.4], [-0.56, 5.65, 32.66], [-1.76, 8.06, 30.78], [-0.28, 5.69, 29.56], [-1.56, 7.11, 27.21]], "relaxed_positions_A": [[1.44, 1.78, 6.67], [-1.44, 9.8, 6.67], [1.43, 4.23, 6.89], [-1.44, 7.35, 6.89], [-2.86, 5.78, 8.43], [5.7, 5.8, 8.41], [-4.28, 7.23, 8.67], [4.28, 4.35, 8.67], [-2.85, 8.68, 8.98], [0.01, 2.9, 8.98], [-1.43, 7.26, 10.7], [1.43, 4.32, 10.7], [4.28, 4.74, 10.69], [-4.29, 6.84, 10.69], [2.85, 2.9, 12.41], [0.0, 2.9, 12.41], [4.28, 4.35, 12.7], [-4.28, 7.23, 12.7], [-2.85, 5.79, 12.94], [0.0, 0.0, 12.94], [-1.43, 7.3, 14.52], [1.43, 4.28, 14.52], [-1.43, 9.82, 14.73], [1.43, 1.76, 14.73], [1.43, 4.65, 16.9], [-1.43, 6.93, 16.9], [-4.28, 7.18, 17.11], [4.28, 4.41, 17.11], [2.85, 2.9, 18.68], [0.0, 2.9, 18.68], [1.43, 4.34, 18.93], [-1.43, 7.24, 18.93], [-2.85, 5.79, 19.22], [0.0, 0.0, 19.22], [4.29, 4.37, 20.93], [-4.27, 7.23, 20.92], [-1.42, 7.63, 20.96], [1.42, 3.98, 20.96], [2.9, 5.75, 22.8], [0.05, 5.85, 22.76], [-1.43, 7.26, 22.98], [1.42, 4.34, 22.98], [2.81, 2.87, 23.22], [-0.06, 2.96, 23.21], [4.26, 4.39, 24.78], [1.38, 1.46, 24.72], [-1.48, 6.95, 25.06], [1.4, 4.58, 25.08], [1.44, 7.57, 6.67], [-1.44, 4.01, 6.67], [1.43, 10.02, 6.89], [-1.44, 1.55, 6.89], [2.85, 5.78, 8.43], [-0.01, 5.8, 8.41], [1.43, 7.23, 8.67], [-1.43, 4.35, 8.67], [2.86, 8.68, 8.98], [0.01, 8.69, 8.98], [-1.43, 1.47, 10.7], [1.43, 10.12, 10.7], [-1.43, 4.74, 10.69], [1.42, 6.84, 10.69], [-2.85, 2.9, 12.41], [0.0, 8.69, 12.41], [-1.43, 4.35, 12.7], [1.43, 7.23, 12.7], [2.85, 5.79, 12.94], [0.0, 5.79, 12.94], [-1.43, 1.51, 14.52], [1.43, 10.07, 14.52], [-1.43, 4.03, 14.73], [1.43, 7.55, 14.73], [-4.28, 4.65, 16.9], [4.28, 6.93, 16.9], [1.43, 7.18, 17.11], [-1.43, 4.41, 17.11], [-2.85, 2.9, 18.68], [0.0, 8.69, 18.68], [1.43, 10.13, 18.93], [-1.43, 1.45, 18.93], [2.85, 5.79, 19.22], [0.0, 5.79, 19.22], [-1.41, 4.36, 20.93], [1.44, 7.22, 20.93], [-1.47, 1.82, 20.97], [1.41, 9.74, 20.96], [-2.8, 5.75, 22.7], [0.04, 0.06, 22.72], [-1.44, 1.46, 22.99], [1.42, 10.14, 22.97], [2.8, 8.64, 23.29], [-0.05, 8.74, 23.28], [-1.47, 4.39, 24.76], [1.38, 7.2, 24.81], [4.36, 6.95, 25.1], [-4.25, 4.74, 25.02], [-1.67, 2.07, 39.48], [-2.82, 4.39, 37.96], [-1.67, 2.08, 36.19], [-2.82, 4.39, 34.48], [-1.67, 2.08, 32.74], [-2.8, 4.44, 30.98], [-1.6, 4.02, 28.21], [-4.25, 4.69, 27.17], [-3.96, 6.7, 39.48], [0.61, 3.23, 37.96], [-3.96, 6.71, 36.19], [0.61, 3.23, 34.48], [-3.96, 6.71, 32.74], [0.47, 3.13, 30.98], [1.38, 1.56, 28.56], [1.33, 4.41, 27.25], [2.89, 4.39, 39.48], [1.75, 6.7, 37.96], [2.89, 4.39, 36.19], [1.75, 6.71, 34.48], [2.89, 4.39, 32.74], [1.78, 6.65, 31.4], [2.72, 4.65, 29.73], [1.34, 7.84, 28.75], [0.61, 9.02, 39.48], [5.17, 5.55, 37.96], [0.61, 9.03, 36.19], [5.18, 5.55, 34.48], [0.61, 9.03, 32.74], [5.33, 5.6, 30.78], [-1.16, 9.83, 28.16], [4.31, 7.07, 27.29], [-0.53, 5.55, 39.48], [-1.68, 7.86, 37.96], [-0.53, 5.55, 36.19], [-1.67, 7.87, 34.48], [-0.53, 5.55, 32.74], [-1.7, 7.98, 30.9], [-0.26, 5.62, 29.6], [-1.54, 7.11, 27.23]], "largest_force_eV_per_A": 0.059}, "notes_on_the_results": {"warnings": ["The Fermi level has reached r²SCAN's own conduction band, whose carriers hold it back, so the barriers are less sure. The edges are read just behind the relaxed atoms.", "A negative barrier's size isn't reliable, since the edges were corrected after the charge had settled, and the k-mesh misses the band's extremum. It means that there is little or no barrier, and that the other is about the gap.", "The joined cell has rearranged, moving an atom of Zn in YZn by 2.2 Å, and another search could end elsewhere."]}, "run_times": ["structure search with the learned potential PET-MAD and D3 (136 atoms): 263 s on 16 vCPUs (Intel Xeon).", "r²SCAN+rVV10 potentials and edges of a bulk crystal in our DFT code (24 atoms): 11 s on 16 vCPUs (AMD EPYC).", "HSE06 band edges of a bulk crystal in our DFT code (24 atoms): 8 s on 60 vCPUs (AMD EPYC).", "r²SCAN+rVV10 relaxation of a slab in our DFT code, 4 runs (40 to 136 atoms): 25 to 241 s each on 16 vCPUs (AMD EPYC).", "r²SCAN+rVV10 single point of a slab in our DFT code, 5 runs (40 to 136 atoms): 14 to 562 s each on 16 vCPUs (AMD EPYC, Intel Xeon).", "r²SCAN+rVV10 relaxation of a slab in our DFT code (136 atoms): 623 s on 16 vCPUs (AMD EPYC)."]}